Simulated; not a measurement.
{"series": "Local modes of H_i–N_i(0) across hosts", "what_changes": "the host", "about": "These values are gathered from the members' own records, and the series may have further members that aren't given here. A pair of members is compared in the methods that have both. The methods disagree on it if two put it in opposite orders, each by more than any stated margin, and it's otherwise too close to tell if one is within that margin. Signs are counted likewise. A percentage is null where the mean size is within the margin. Agreement between methods doesn't show that they're right.", "quantities": [{"quantity": "the harmonic wavenumber of the highest local vibrational mode of the defect's light atoms and their neighbours, in cm⁻¹", "methods_and_checks": ["Plane-wave PAW DFT in VASP, by finite displacements, in cells of 64 to 224 sites. Each method relaxes the defect itself, on one fixed lattice. A mode counts as local only outside the host's phonon bands, so a defect with none may still vibrate faster than one whose mode lies in a gap between them. Another method's value is for the mode that is highest in r²SCAN, though it may not be that method's own highest. It's r²SCAN's value times their ratio, which may be from a smaller cell or fewer k-points. A small v is a vacancy. For modes of H, r²SCAN passed a check against 43 measured lines, mostly stretches, in Si, Ge, III–V and II–VI compounds and oxides. Taking the anharmonic fundamental where one is given, it was 3.3% off on average and 12% at worst, and its changes between defects in one host were 15% off, with the right sign in all 61 that were over 3%. Ten of those stretches have only a harmonic value, which was 5% too high on average. With the same anharmonic shifts, HSE06 was about 4% off (mostly too high), PBEsol 6% (mostly too low) and RPBE 3%."], "members": [{"member": "4H-SiC", "note": "In r²SCAN it lies 210% above the host's phonon bands. The light atom with the largest share is H (93%), which is nearest to C at 1.09 Å.", "r²SCAN": 2965.0, "HSE06": 2973.0, "PBEsol": 2812.0, "RPBE": 2863.0}, {"member": "monoclinic HfO₂", "note": "In r²SCAN it lies 314% above the host's phonon bands. The light atom with the largest share is H (94%), which is nearest to N at 1.02 Å and Hf at 2.53 Å.", "r²SCAN": 3398.0, "HSE06": 3452.0, "PBEsol": 3231.0, "RPBE": 3340.0}, {"member": "silicon", "note": "In r²SCAN it lies 551% above the host's phonon bands. The light atom with the largest share is H (94%), which is nearest to N at 1.02 Å. Its form may be metastable in r²SCAN.", "r²SCAN": 3381.0, "HSE06": 3420.0, "PBEsol": 3208.0, "RPBE": 3282.0}, {"member": "wurtzite AlN", "note": "In r²SCAN it lies 266% above the host's phonon bands. The light atom with the largest share is H (94%), which is nearest to N at 1.02 Å.", "r²SCAN": 3291.0, "HSE06": 3336.0, "PBEsol": 3116.0, "RPBE": 3191.0}, {"member": "wurtzite GaN", "note": "In r²SCAN it lies 340% above the host's phonon bands. The light atom with the largest share is H (94%), which is nearest to N at 1.02 Å.", "r²SCAN": 3268.0, "HSE06": 3323.0, "PBEsol": 3100.0, "RPBE": 3187.0}], "agreement": {"margin": 10.0, "all methods": {"on_each_member's_sign": {"agree": 5, "disagree": 0}, "on_each_pair's_order": {"agree": 9, "disagree": 0, "too_close_to_tell": 1}}, "HSE06 against r²SCAN": {"on_each_member's_sign": {"agree": 5, "disagree": 0}, "on_each_pair's_order": {"agree": 10, "disagree": 0}, "mean_difference": 40.2, "mean_absolute_difference_as_percent_of_the_mean_size": 1.2, "mean_absolute_difference_in_changes_between_members_as_percent_of_their_mean_size": 11.1}, "PBEsol against r²SCAN": {"on_each_member's_sign": {"agree": 5, "disagree": 0}, "on_each_pair's_order": {"agree": 10, "disagree": 0}, "mean_difference": -167.0, "mean_absolute_difference_as_percent_of_the_mean_size": 5.1, "mean_absolute_difference_in_changes_between_members_as_percent_of_their_mean_size": 5.1}, "RPBE against r²SCAN": {"on_each_member's_sign": {"agree": 5, "disagree": 0}, "on_each_pair's_order": {"agree": 9, "disagree": 0, "too_close_to_tell": 1}, "mean_difference": -88.0, "mean_absolute_difference_as_percent_of_the_mean_size": 2.7, "mean_absolute_difference_in_changes_between_members_as_percent_of_their_mean_size": 10.9}}}]}